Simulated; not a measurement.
{"formula": "Na2RhH2F8", "space_group": "C2/m", "property": "effective masses", "method": {"name": "r²SCAN without spin–orbit coupling or phonons, as the bare bands' conductivity masses, averaged over each edge's carriers at 300 K", "program": "The DFT code and BoltzTraP2 26.3.1"}, "notes": ["A carrier's mass is the harmonic mean over directions.", "The distance to the next band is the least at one k-point, among the states within 0.1 eV of the edge.", "A density-of-states mass is that of one band with both spins which would hold as many carriers.", "The moments are held in their order, which a real crystal may have lost at 300 K. Another order, even of nearly the same energy, can halve or double a heavy mass.", "Values are capped at 50 mₑ. A heavier mass is only rough, and the interpolation's noise can make it far too light.", "Coordinates of k are in the reciprocal axes of the conventional cell.", "The remaining notes are on the crystal's structure and ground state.", "r²SCAN can choose the wrong magnetic order, or give one to a crystal that really has none."], "caution": "Some of these results are doubtful; see the notes after them.", "values": {"electron_mass_mₑ": "over 50", "electron_masses_by_direction_mₑ": {"along b": 36, "at 17° from the normal to the ab plane": 47, "at 17° from a": "over 50"}, "electron_density_of_states_mass_mₑ": 17, "effective_density_of_conduction_states_at_300_K_per_cm3": 1.8e+21, "conduction_bottom_at": "zone-boundary point k = (0, 1, 0)", "distance_to_the_next_conduction_band_of_its_spin_eV": 2.34, "distance_to_the_conduction_bottom_of_the_other_spin_eV": 1.93, "hole_mass_mₑ": 15, "hole_masses_by_direction_mₑ": {"at 7° from c": 8.4, "along b": 22, "at 7° from the normal to the bc plane": 31}, "hole_density_of_states_mass_mₑ": 9.0, "effective_density_of_valence_states_at_300_K_per_cm3": 6.8e+20, "valence_top_at": "zone-boundary point k = (0, 1, 0)", "distance_to_the_next_valence_band_of_its_spin_eV": 0.0, "distance_to_the_valence_top_of_the_other_spin_eV": 0.29}, "structure": {"cell": {"a": 7.382, "b": 7.987, "c": 5.441, "beta": 114.49}, "sites": [["Na", "4g", 0, 0.2633, 0], ["Rh", "2c", 0, 0, 0.5], ["H", "4i", 0.351, 0, 0.2787], ["F", "4i", 0.1438, 0, 0.2669], ["F", "4i", 0.4645, 0, 0.2341], ["F", "8j", 0.1642, 0.1681, 0.7329]], "relaxed_in": "r²SCAN", "starting_structure": "a guess, made by putting other elements into another crystal's structure, and relaxing or resizing it with learned potentials"}, "ground_state": {"method": "r²SCAN", "program": "dft", "energy_above_hull_meV_per_atom": 0, "magnetic_order": "ferromagnetic", "kind_of_order_is_decided_in_this_method": false}, "notes_on_the_results": {"notes": ["Electrons, whose edge lies at the zone-boundary point k = (0, 1, 0): 35.5 mₑ along b, 46.9 at 17° from the normal to the ab plane and 2100 at 17° from a, with a harmonic mean of 60. Their density-of-states mass, that of one band with both spins which would hold as many carriers as all their valleys do, is 17.2 mₑ. At the edge's own wavevector, the next band of its spin lies 2.49 eV higher. Among the states within 0.1 eV of the edge, that vertical distance falls to about 2.34 eV. The other spin's edge lies about 1.93 eV higher.", "The gap of these bands, 0.68 eV, is well under HSE06's, 2.49, so their edges may be other states than the real ones, or have other shapes.", "The remaining notes are on the crystal's structure and ground state.", "The magnetic order is undecided, since the lowest states are too close to rank with confidence.", "The gap depends on the order: in r²SCAN and on the same k-points, another state, with opposed spins and no net moment, has a gap that is 0.07 eV wider.", "Without a U, the gap in r²SCAN of a compound with moments on an open d shell can be several times too narrow.", "The ground state leaves out spin–orbit coupling, which is strong on Rh, and can change or remove the moments, and with them the order and any gap."], "on_the_method": {"known_error": "We have no test on magnets or on bands as narrow as its electrons' and holes', whose masses depend strongly on the functional, and whose real carriers often hop as small polarons."}}, "run_times": {"this_property": ["r²SCAN single point with band energies, 5 runs (13 atoms, 294 k-points, spin-polarised): from 8 s (bands at 19 k-points) to 26 s (bands at 294 k-points) on 16 vCPUs (AMD EPYC), summing to 97 s.", "BoltzTraP2, band interpolation and Boltzmann transport (13 atoms, 5 bands, 394 irreducible k-points): 9 s on 4 vCPUs (AMD EPYC).", "Together these used 26 vCPU-minutes."]}}